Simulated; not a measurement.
{"material": "P-3m1 SrZn₂P₂(10-11) on Pmc2₁ AlInN₂(100) [wurtzite (11-20)]", "family": "junctions of semiconductors and insulators", "design": {"substrate": "AlInN2", "film": "SrZn2P2", "fit": 1}, "method": "One abrupt interface between two stoichiometric slabs in vacuum, at 0 K, with the film strained to the substrate. Indices are on the axes of each space group's standard setting. Each crystal was relaxed beforehand in r²SCAN+rVV10 in VASP. The learned potential PET-MAD ranked its faces and endings, and with D3 chose the arrangement, and but for magnetic metals and some other magnets set the film's thinning and inner displacements and each slab's far face, which DFT holds as they are. r²SCAN+rVV10 in our DFT code (PAW, 480 eV, dipole correction) relaxed up to 6 Å on each side of the interface, and the same atoms of each slab alone, for up to three pairs of endings. The values are those of the pair with the highest work of separation less the cost of its two cuts, which is the potential's less what the bare slabs gain in DFT. Band edges are those of the unstrained bulk crystals in HSE06, plus any spin–orbit shift from r²SCAN in VASP, lined up by the atoms' potentials in each slab's middle, and followed to the interface along any field there.", "check_against_measurements": {"summary": "The valence offsets were compared with published measurements on 103 pairs, whatever face was measured, and the conduction offsets on 40, many of them derived from measured gaps. They were 0.91 and 0.93 eV off (root mean square). Half of the valence offsets were within 0.38 eV, but 19 missed by over 1 eV, and the worst by 3.9 eV. Sorted afterwards, those with a face that is said to be made neutral by a partly filled plane, or with a warning of a field, did no better than predicting no change, and those with a gap of over 6 eV were about 1.2 eV off. The work and the dipole are unchecked. About a fifth of the library was added after this comparison: most of its magnets, ordered alloys and semimetals, every crystal of over 24 atoms, and those with Pr, Nd or a noble gas.", "properties": {"valence offset": {"bar": "missed, with a mean error in a change of 0.92 eV, against a bar of 0.35 and 1.76 for predicting no change", "least_change_taken_as_resolved": "0.95 eV"}, "conduction offset": {"bar": "missed, with a mean error in a change of 0.70 eV, against a bar of 0.35 and 1.42 for predicting no change", "least_change_taken_as_resolved": "0.95 eV"}}}, "warnings": ["Under this face, AlInN₂'s ordered cell has planes with unlike shares of In and Al, where a random alloy's are alike. So its bare levels and the values belong to this ordering and ending, and needn't be the alloy's.", "AlInN₂ is a small ordered cell, which stands for a crystal whose mixed atoms are usually disordered. Its gap and band edges may differ from a random one's by a few tenths of an eV.", "Nothing tests how far the two crystals would react in time, or whether this interface could be grown. Other faces, endings or oxygen contents can give very different values."], "substrate": {"formula": "AlInN2", "space_group": "Pmc2_1", "lattice_lengths_A": [3.288, 5.762, 5.368], "face": "(100)", "cells_in_the_ending": 1, "outer_planes_before_relaxing": "In₂N₂, Al₂N₂ at 1.6 Å", "on_the_relaxed_bare_face": "each element's outermost atom lies at a depth of 0.0 Å for N, 0.0 Å for In and 1.6 Å for Al", "hse06_gap_eV": 2.51, "r2scan_rvv10_gap_without_spin_orbit_coupling_eV": 1.75, "spin_orbit_coupling_included": true, "bare_ionisation_energy_eV": 5.72, "bare_electron_affinity_eV": 3.2}, "film": {"formula": "SrZn2P2", "space_group": "P-3m1", "lattice_lengths_A": [4.068, 4.068, 7.079], "face": "(10-11)", "cells_in_the_ending": 1, "outer_planes_before_relaxing": "Zn, SrP at 0.8 Å, P at 1.1 Å, Zn at 1.9 Å", "on_the_relaxed_bare_face": "each element's outermost atom lies at a depth of 0.0 Å for Zn, 0.2 Å for P and 0.3 Å for Sr", "note": "The lattice lengths are the unstrained crystal's, and the bare levels the strained film's.", "hse06_gap_eV": 1.45, "r2scan_rvv10_gap_without_spin_orbit_coupling_eV": 1.05, "spin_orbit_coupling_included": true, "bare_ionisation_energy_eV": 3.86, "bare_electron_affinity_eV": 2.42}, "fit": "3 cells of SrZn₂P₂(10-11) on 3 of AlInN₂(100), with [11-2-3] along [01-1], in 92.8 Å² and 249 atoms; the film is strained by −0.1% and −3.7% in the plane and +1.1% along its normal", "values": {"valence_offset_eV": 1.38, "conduction_offset_eV": 0.31, "work_of_separation_J_per_m2": 1.47, "shortest_distance_across_A": 1.94, "interface_dipole_eV": -0.48, "alignment": "staggered (type II), with the lower conduction edge in AlInN₂ and the higher valence edge in SrZn₂P₂"}, "standard_errors": {}, "definitions": {"valence_offset_eV": "The film's valence edge less the substrate's.", "conduction_offset_eV": "The film's conduction edge less the substrate's.", "work_of_separation_J_per_m2": "The energy to part the interface into two relaxed slabs, with the film still strained.", "shortest_distance_across_A": "The shortest distance between an atom of the substrate and one of the film.", "interface_dipole_eV": "How far joining raises the film's levels against the substrate's, from where a common vacuum level puts them."}, "search": ["the learned potential PET-MAD, with D3's dispersion, relaxed 32 placings of 2 pairs of endings, and has a work of separation of 1.47 J/m² for this one", "AlInN₂ ends, before relaxing and in one cell of its face, in In₂N₂, Al₂N₂ at 1.6 Å", "SrZn₂P₂ ends, before relaxing and in one cell of its face, in Zn, SrP at 0.8 Å, P at 1.1 Å, Zn at 1.9 Å", "AlInN₂'s indices are on its ordered cell's axes, and its (100) is the (11-20) face of its parent wurtzite"], "other_endings": ["in the same DFT with AlInN₂ ending in Al₂N₂, In₂N₂ at 1.6 Å, which ranks 0.37 J/m² behind: valence offset +1.78 eV, conduction offset +0.72 eV, dipole −1.15 eV and work of separation 1.10 J/m², with a bare ionisation energy of 6.79 eV for AlInN₂ and Zn–N nearest across (its joined cell's furthest atom, of Sr, moved 0.78 Å)"], "bonding": "shortest distance across 1.94 Å (Zn–N, the film's atom first); contacts within 1.17 times their covalent radii and 0.7 Å of both atoms' shortest: Zn–N 3.2 per nm² at 1.94–2.05 Å, Sr–N 3.2 per nm² at 2.54–2.66 Å, P–In 5.4 per nm² at 2.63–2.77 Å, Zn–In 1.1 per nm² at 2.72 Å, Sr–In 2.2 per nm² at 3.21–3.22 Å", "structure": {"cell_A": [[5.368, 5.762, 0.0], [-10.736, 5.762, 0.0], [0.0, 0.0, 53.76]], "symbols": "Al Al N N In In N N Al Al N N In In N N Al Al N N In In N N Al Al N N In In N N Al Al N N In In N N Al Al N N In In N N Al Al N N In In N N Al Al N N In In N N Al Al N N In In N N Al Al N N In In N N Al Al N N In In N N Al Al N N In In N N Al Al N N In In N N Al Al N N In In N N Al Al N N In In N N Al Al N N In In N N Al Al N N In In N N Al Al N N In In N N Zn P Sr P Zn Zn P Sr P Zn Zn P Sr P Zn Zn P Sr P Zn Zn P Sr P Zn Zn P Sr P Zn Zn P Sr P Zn Zn P Sr P Zn Zn P Sr P Zn Zn P Sr P Zn Zn P Sr P Zn Zn P Sr P Zn Zn P Sr P Zn Zn P Sr P Zn Zn P Sr P Zn Zn P Sr P Zn Zn P Sr P Zn Zn P Sr P Zn Zn P Sr P Zn Zn P Sr P Zn Zn P Sr P Zn", "substrate_atoms": 144, "positions_from_the_learned_potential_A": [[-2.61, 9.35, 7.07], [-5.29, 7.94, 7.07], [-6.23, 3.67, 6.76], [-3.54, 7.86, 6.76], [-5.39, 10.55, 8.35], [-2.71, 6.74, 8.34], [-8.59, 4.67, 8.47], [-0.54, 6.86, 8.47], [-2.67, 9.56, 10.1], [-5.35, 7.73, 10.1], [-6.15, 3.68, 10.05], [-3.47, 7.85, 10.06], [-5.36, 10.51, 11.72], [-2.68, 6.78, 11.72], [-8.55, 4.67, 11.72], [-0.5, 6.86, 11.72], [-2.67, 9.57, 13.36], [-5.36, 7.72, 13.36], [-6.16, 3.65, 13.36], [-3.48, 7.87, 13.36], [-5.36, 10.51, 15.0], [-2.68, 6.78, 15.0], [-8.55, 4.67, 15.0], [-0.5, 6.86, 15.0], [-2.67, 9.57, 16.65], [-5.36, 7.72, 16.65], [-6.16, 3.65, 16.65], [-3.48, 7.87, 16.65], [-5.36, 10.51, 18.29], [-2.68, 6.78, 18.29], [-8.55, 4.67, 18.29], [-0.5, 6.86, 18.29], [-2.67, 9.57, 19.94], [-5.36, 7.72, 19.94], [-6.16, 3.65, 19.94], [-3.48, 7.87, 19.94], [-5.41, 10.51, 21.62], [-2.68, 6.76, 21.58], [-8.58, 4.68, 21.55], [-0.5, 6.85, 21.57], [-2.67, 9.56, 23.14], [-5.42, 7.68, 23.17], [-6.14, 3.72, 23.22], [-3.54, 7.9, 23.18], [-5.41, 10.22, 24.94], [-2.77, 7.04, 24.93], [-3.24, 10.29, 24.76], [-0.62, 7.01, 24.72], [2.76, 3.59, 7.07], [0.07, 2.18, 7.07], [-6.23, 9.43, 6.76], [1.82, 2.1, 6.76], [-0.03, 4.79, 8.35], [-8.08, 6.74, 8.34], [2.15, 4.67, 8.47], [-5.9, 6.86, 8.47], [2.7, 3.79, 10.1], [0.02, 1.97, 10.1], [-6.15, 9.44, 10.05], [1.9, 2.08, 10.06], [0.0, 4.75, 11.72], [-8.05, 6.78, 11.72], [2.19, 4.67, 11.72], [-5.87, 6.86, 11.72], [2.7, 3.81, 13.36], [0.01, 1.96, 13.36], [-6.16, 9.41, 13.36], [1.89, 2.11, 13.36], [0.0, 4.75, 15.0], [-8.05, 6.78, 15.0], [2.19, 4.67, 15.0], [-5.87, 6.86, 15.0], [2.7, 3.81, 16.65], [0.01, 1.96, 16.65], [-6.16, 9.41, 16.65], [1.89, 2.11, 16.65], [0.0, 4.75, 18.29], [-8.05, 6.78, 18.29], [2.19, 4.67, 18.29], [-5.87, 6.86, 18.29], [2.7, 3.81, 19.94], [0.01, 1.96, 19.94], [-6.16, 9.41, 19.94], [1.89, 2.11, 19.94], [0.0, 4.74, 21.57], [-8.07, 6.77, 21.56], [2.17, 4.67, 21.57], [-5.9, 6.84, 21.53], [2.61, 3.81, 23.24], [-0.01, 1.88, 23.23], [-6.25, 9.36, 23.23], [1.86, 2.07, 23.27], [-0.15, 4.96, 24.75], [-8.08, 6.59, 24.77], [1.97, 4.69, 24.8], [-5.94, 6.81, 24.76], [-2.61, 3.59, 7.07], [0.07, 7.94, 7.07], [-0.86, 3.67, 6.76], [-3.54, 2.1, 6.76], [-5.39, 4.79, 8.35], [2.66, 6.74, 8.34], [-3.22, 4.67, 8.47], [-0.54, 1.09, 8.47], [-2.67, 3.79, 10.1], [0.02, 7.73, 10.1], [-0.78, 3.68, 10.05], [-3.47, 2.08, 10.06], [-5.36, 4.75, 11.72], [2.69, 6.78, 11.72], [-3.18, 4.67, 11.72], [-0.5, 1.09, 11.72], [-2.67, 3.81, 13.36], [0.01, 7.72, 13.36], [-0.8, 3.65, 13.36], [-3.48, 2.11, 13.36], [-5.36, 4.75, 15.0], [2.69, 6.78, 15.0], [-3.18, 4.67, 15.0], [-0.5, 1.09, 15.0], [-2.67, 3.81, 16.65], [0.01, 7.72, 16.65], [-0.8, 3.65, 16.65], [-3.48, 2.11, 16.65], [-5.36, 4.75, 18.29], [2.69, 6.78, 18.29], [-3.18, 4.67, 18.29], [-0.5, 1.09, 18.29], [-2.67, 3.81, 19.94], [0.01, 7.72, 19.94], [-0.8, 3.65, 19.94], [-3.48, 2.11, 19.94], [-5.35, 4.78, 21.54], [2.67, 6.79, 21.61], [-3.18, 4.67, 21.56], [-0.52, 1.09, 21.56], [-2.65, 3.86, 23.24], [0.02, 7.79, 23.15], [-0.79, 3.61, 23.26], [-3.47, 2.15, 23.32], [-5.17, 4.81, 24.79], [2.74, 6.69, 24.92], [-3.03, 4.91, 24.77], [-0.5, 0.8, 24.67], [-3.78, 2.5, 47.0], [2.85, 6.31, 46.8], [0.03, 5.36, 46.63], [-2.76, 4.44, 46.32], [-1.46, 2.55, 45.46], [2.66, 5.97, 44.35], [0.35, 5.95, 43.61], [-2.46, 5.0, 43.34], [-1.71, 2.1, 43.11], [1.36, 7.87, 42.39], [0.16, 5.57, 41.17], [1.43, 3.66, 40.4], [-1.39, 2.69, 40.18], [1.16, 7.49, 39.97], [2.43, 5.57, 39.2], [1.23, 3.28, 37.98], [-1.07, 3.28, 37.21], [-3.89, 2.32, 37.0], [2.24, 5.19, 36.78], [-0.07, 5.2, 36.01], [-1.27, 2.9, 34.79], [-3.57, 2.91, 34.02], [2.56, 5.78, 33.81], [-0.26, 4.82, 33.59], [-2.57, 4.82, 32.82], [-3.73, 2.54, 31.61], [2.89, 6.37, 30.86], [0.06, 5.4, 30.67], [-2.79, 4.46, 30.41], [-1.51, 2.55, 29.63], [2.67, 6.12, 28.4], [0.31, 5.9, 27.79], [-2.62, 4.9, 27.34], [-1.8, 2.24, 27.25], [0.16, 7.73, 26.33], [-0.2, 0.58, 47.0], [-4.31, 10.15, 46.8], [-7.12, 9.2, 46.63], [0.82, 2.52, 46.32], [-8.62, 6.39, 45.46], [-4.5, 9.81, 44.35], [-6.81, 9.79, 43.61], [1.12, 3.07, 43.34], [-8.86, 5.95, 43.11], [4.93, 5.94, 42.39], [-7.0, 9.41, 41.17], [-5.73, 7.5, 40.4], [-8.55, 6.53, 40.18], [4.74, 5.56, 39.97], [-4.72, 9.41, 39.2], [-5.92, 7.12, 37.98], [-8.23, 7.13, 37.21], [-0.31, 0.4, 37.0], [-4.92, 9.03, 36.78], [-7.22, 9.04, 36.01], [-8.42, 6.74, 34.79], [0.01, 0.99, 34.02], [-4.6, 9.63, 33.81], [-7.42, 8.66, 33.59], [1.01, 2.9, 32.82], [-0.18, 0.67, 31.59], [-4.23, 10.25, 30.85], [-7.07, 9.31, 30.53], [0.8, 2.59, 30.4], [-8.61, 6.5, 29.77], [-4.39, 9.94, 28.47], [-6.51, 10.01, 27.49], [1.45, 3.39, 27.04], [-8.74, 6.25, 27.43], [-0.18, 0.78, 26.69], [-7.36, 4.42, 47.0], [-0.73, 8.23, 46.8], [-3.54, 7.28, 46.63], [-6.33, 6.36, 46.32], [-5.04, 4.47, 45.46], [-0.92, 7.89, 44.35], [-3.23, 7.87, 43.61], [-6.04, 6.92, 43.34], [-5.29, 4.02, 43.11], [-2.22, 9.79, 42.39], [-3.42, 7.49, 41.17], [-2.15, 5.58, 40.4], [-4.97, 4.61, 40.18], [-2.42, 9.41, 39.97], [-1.14, 7.49, 39.2], [-2.34, 5.2, 37.98], [-4.65, 5.21, 37.21], [-7.47, 4.24, 37.0], [-1.34, 7.11, 36.78], [-3.64, 7.12, 36.01], [-4.84, 4.82, 34.79], [-7.15, 4.83, 34.02], [-1.02, 7.7, 33.81], [-3.84, 6.74, 33.59], [-6.14, 6.74, 32.82], [-7.33, 4.5, 31.62], [-0.7, 8.31, 30.9], [-3.53, 7.34, 30.63], [-6.31, 6.42, 30.42], [-5.11, 4.46, 29.71], [-0.97, 7.79, 28.61], [-3.13, 7.86, 27.6], [-5.92, 7.08, 27.27], [-5.54, 4.06, 27.29], [-2.47, 9.92, 26.55]], "relaxed_positions_A": [[-2.61, 9.35, 7.07], [-5.29, 7.94, 7.07], [-6.23, 3.67, 6.76], [-3.54, 7.86, 6.76], [-5.39, 10.55, 8.35], [-2.71, 6.74, 8.34], [-8.59, 4.67, 8.47], [-0.54, 6.86, 8.47], [-2.67, 9.56, 10.1], [-5.35, 7.73, 10.1], [-6.15, 3.68, 10.05], [-3.47, 7.85, 10.06], [-5.36, 10.51, 11.72], [-2.68, 6.78, 11.72], [-8.55, 4.67, 11.72], [-0.5, 6.86, 11.72], [-2.67, 9.57, 13.36], [-5.36, 7.72, 13.36], [-6.16, 3.65, 13.36], [-3.48, 7.87, 13.36], [-5.36, 10.51, 15.0], [-2.68, 6.78, 15.0], [-8.55, 4.67, 15.0], [-0.5, 6.86, 15.0], [-2.67, 9.57, 16.65], [-5.36, 7.72, 16.65], [-6.16, 3.65, 16.65], [-3.48, 7.87, 16.65], [-5.36, 10.51, 18.29], [-2.68, 6.78, 18.29], [-8.55, 4.67, 18.29], [-0.5, 6.86, 18.29], [-2.67, 9.57, 19.94], [-5.36, 7.72, 19.94], [-6.16, 3.65, 19.94], [-3.48, 7.87, 19.94], [-5.41, 10.5, 21.63], [-2.68, 6.76, 21.59], [-8.58, 4.68, 21.55], [-0.49, 6.86, 21.57], [-2.68, 9.56, 23.15], [-5.42, 7.68, 23.18], [-6.15, 3.73, 23.23], [-3.54, 7.89, 23.19], [-5.42, 10.22, 24.96], [-2.76, 7.06, 24.96], [-3.26, 10.29, 24.75], [-0.62, 7.02, 24.73], [2.76, 3.59, 7.07], [0.07, 2.18, 7.07], [-6.23, 9.43, 6.76], [1.82, 2.1, 6.76], [-0.03, 4.79, 8.35], [-8.08, 6.74, 8.34], [2.15, 4.67, 8.47], [-5.9, 6.86, 8.47], [2.7, 3.79, 10.1], [0.02, 1.97, 10.1], [-6.15, 9.44, 10.05], [1.9, 2.08, 10.06], [0.0, 4.75, 11.72], [-8.05, 6.78, 11.72], [2.19, 4.67, 11.72], [-5.87, 6.86, 11.72], [2.7, 3.81, 13.36], [0.01, 1.96, 13.36], [-6.16, 9.41, 13.36], [1.89, 2.11, 13.36], [0.0, 4.75, 15.0], [-8.05, 6.78, 15.0], [2.19, 4.67, 15.0], [-5.87, 6.86, 15.0], [2.7, 3.81, 16.65], [0.01, 1.96, 16.65], [-6.16, 9.41, 16.65], [1.89, 2.11, 16.65], [0.0, 4.75, 18.29], [-8.05, 6.78, 18.29], [2.19, 4.67, 18.29], [-5.87, 6.86, 18.29], [2.7, 3.81, 19.94], [0.01, 1.96, 19.94], [-6.16, 9.41, 19.94], [1.89, 2.11, 19.94], [0.0, 4.73, 21.58], [-8.07, 6.78, 21.58], [2.17, 4.67, 21.57], [-5.9, 6.85, 21.53], [2.61, 3.81, 23.26], [-0.01, 1.88, 23.23], [-6.26, 9.35, 23.24], [1.86, 2.08, 23.28], [-0.14, 4.98, 24.75], [-8.08, 6.6, 24.79], [1.97, 4.7, 24.8], [-5.94, 6.81, 24.77], [-2.61, 3.59, 7.07], [0.07, 7.94, 7.07], [-0.86, 3.67, 6.76], [-3.54, 2.1, 6.76], [-5.39, 4.79, 8.35], [2.66, 6.74, 8.34], [-3.22, 4.67, 8.47], [-0.54, 1.09, 8.47], [-2.67, 3.79, 10.1], [0.02, 7.73, 10.1], [-0.78, 3.68, 10.05], [-3.47, 2.08, 10.06], [-5.36, 4.75, 11.72], [2.69, 6.78, 11.72], [-3.18, 4.67, 11.72], [-0.5, 1.09, 11.72], [-2.67, 3.81, 13.36], [0.01, 7.72, 13.36], [-0.8, 3.65, 13.36], [-3.48, 2.11, 13.36], [-5.36, 4.75, 15.0], [2.69, 6.78, 15.0], [-3.18, 4.67, 15.0], [-0.5, 1.09, 15.0], [-2.67, 3.81, 16.65], [0.01, 7.72, 16.65], [-0.8, 3.65, 16.65], [-3.48, 2.11, 16.65], [-5.36, 4.75, 18.29], [2.69, 6.78, 18.29], [-3.18, 4.67, 18.29], [-0.5, 1.09, 18.29], [-2.67, 3.81, 19.94], [0.01, 7.72, 19.94], [-0.8, 3.65, 19.94], [-3.48, 2.11, 19.94], [-5.35, 4.78, 21.55], [2.67, 6.8, 21.62], [-3.17, 4.66, 21.56], [-0.52, 1.09, 21.55], [-2.65, 3.86, 23.25], [0.02, 7.8, 23.16], [-0.79, 3.61, 23.27], [-3.47, 2.15, 23.33], [-5.18, 4.8, 24.81], [2.74, 6.71, 24.94], [-3.04, 4.92, 24.77], [-0.5, 0.79, 24.67], [-3.78, 2.51, 47.02], [2.84, 6.31, 46.82], [0.03, 5.36, 46.65], [-2.76, 4.44, 46.34], [-1.46, 2.56, 45.48], [2.66, 5.97, 44.37], [0.35, 5.96, 43.63], [-2.47, 5.0, 43.36], [-1.71, 2.11, 43.13], [1.35, 7.87, 42.41], [0.15, 5.57, 41.19], [1.43, 3.66, 40.42], [-1.4, 2.69, 40.2], [1.15, 7.49, 39.99], [2.43, 5.57, 39.22], [1.23, 3.28, 38.0], [-1.07, 3.29, 37.23], [-3.89, 2.32, 37.02], [2.23, 5.19, 36.8], [-0.07, 5.2, 36.03], [-1.27, 2.91, 34.81], [-3.57, 2.91, 34.04], [2.55, 5.79, 33.83], [-0.27, 4.82, 33.61], [-2.57, 4.83, 32.84], [-3.74, 2.54, 31.62], [2.89, 6.37, 30.86], [0.05, 5.39, 30.68], [-2.8, 4.46, 30.42], [-1.51, 2.56, 29.66], [2.67, 6.09, 28.42], [0.3, 5.89, 27.78], [-2.64, 4.89, 27.34], [-1.86, 2.22, 27.25], [0.22, 7.73, 26.33], [-0.21, 0.59, 47.02], [-4.32, 10.16, 46.82], [-7.13, 9.2, 46.65], [0.82, 2.52, 46.34], [-8.62, 6.4, 45.48], [-4.5, 9.81, 44.37], [-6.81, 9.8, 43.63], [1.11, 3.08, 43.36], [-8.87, 5.95, 43.13], [4.93, 5.95, 42.41], [-7.01, 9.42, 41.19], [-5.73, 7.5, 40.42], [-8.55, 6.54, 40.2], [4.73, 5.57, 39.99], [-4.73, 9.41, 39.22], [-5.93, 7.12, 38.0], [-8.23, 7.13, 37.23], [-0.32, 0.4, 37.02], [-4.93, 9.03, 36.8], [-7.23, 9.04, 36.03], [-8.43, 6.75, 34.81], [0.0, 0.99, 34.04], [-4.61, 9.63, 33.83], [-7.42, 8.66, 33.61], [1.01, 2.9, 32.84], [-0.18, 0.66, 31.61], [-4.23, 10.25, 30.84], [-7.08, 9.3, 30.56], [0.8, 2.6, 30.41], [-8.61, 6.51, 29.79], [-4.39, 9.91, 28.47], [-6.51, 9.99, 27.49], [1.44, 3.37, 27.04], [-8.77, 6.26, 27.43], [-0.21, 0.78, 26.7], [-7.36, 4.43, 47.02], [-0.74, 8.24, 46.82], [-3.55, 7.28, 46.65], [-6.34, 6.37, 46.34], [-5.04, 4.48, 45.48], [-0.92, 7.89, 44.37], [-3.23, 7.88, 43.63], [-6.04, 6.92, 43.36], [-5.29, 4.03, 43.13], [-2.23, 9.79, 42.41], [-3.43, 7.5, 41.19], [-2.15, 5.58, 40.42], [-4.97, 4.61, 40.2], [-2.43, 9.41, 39.99], [-1.15, 7.49, 39.22], [-2.35, 5.2, 38.0], [-4.65, 5.21, 37.23], [-7.47, 4.24, 37.02], [-1.35, 7.11, 36.8], [-3.65, 7.12, 36.03], [-4.85, 4.83, 34.81], [-7.15, 4.83, 34.04], [-1.03, 7.71, 33.83], [-3.85, 6.74, 33.61], [-6.15, 6.75, 32.84], [-7.33, 4.49, 31.64], [-0.7, 8.3, 30.9], [-3.53, 7.33, 30.65], [-6.32, 6.42, 30.44], [-5.12, 4.47, 29.73], [-0.98, 7.77, 28.6], [-3.15, 7.85, 27.58], [-5.95, 7.05, 27.3], [-5.55, 4.05, 27.3], [-2.49, 9.93, 26.57]], "largest_force_eV_per_A": 0.038}, "notes_on_the_results": {"warnings": ["In the slab of SrZn₂P₂, the elements' potentials have shifted from the bulk's by amounts that differ by 0.31 eV, and their mean places its edges."]}, "run_times": ["structure search with the learned potential PET-MAD and D3 (249 atoms): 645 s on 16 vCPUs (AMD EPYC).", "r²SCAN+rVV10 potentials and edges of a bulk crystal in our DFT code, 2 runs (5 to 8 atoms): 5 s each on 16 vCPUs (AMD EPYC).", "HSE06 band edges of a bulk crystal in our DFT code, 2 runs (5 to 8 atoms): 9 to 10 s each on 16 vCPUs (AMD EPYC, Intel Xeon).", "r²SCAN+rVV10 relaxation of a slab in our DFT code, 5 runs (105 to 249 atoms): 52 to 1,229 s each on 16 vCPUs (AMD EPYC, Intel Xeon).", "r²SCAN+rVV10 single point of a slab in our DFT code, 5 runs (105 to 249 atoms): 42 to 413 s each on 16 vCPUs (AMD EPYC, Intel Xeon)."]}